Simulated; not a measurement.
{"title": "Diffusion of W through ordered Ta₄N₃, as an interstitial", "series": ["Guests in ordered Ta₄N₃, between the sites", "W in conducting nitrides, between the sites"], "method": "Plane-wave PAW DFT in our DFT code, in a neutral periodic cell of the ideal crystal, of fixed size, at 0 K, with no zero-point energy or spin–orbit coupling. The learned potential PET-MAD-S 1.6 proposed starting structures, and gives none of the values. r²SCAN relaxed them with quicker settings: a 2×2×2 k-mesh, a smearing of 0.2 eV, coarser grids, larger cores for a host's late metals, and plane waves that fade out around 390 eV. r²SCAN's energies are single points at those structures, on a 6×6×6 mesh (interpolated from a coarser one) with that cutoff at 510 eV and a search for lower electronic and magnetic states, and are extrapolated from a smearing of 0.1 eV to none. PBEsol, RPBE and optB86b-vdW gave single points on the coarse mesh, with spin only where r²SCAN has moments and with those structures stretched to each one's own lattice, and take r²SCAN's correction for the mesh. HSE06 did likewise at r²SCAN's lattice, for r²SCAN's lowest form and highest saddle alone, though a hybrid on so coarse a mesh is unreliable in a conductor. Tantalum has 13 valence electrons.", "search": "Since a low form had been set aside, a wider search let a displaced atom go about 6.1 Å from the guest, in place of 4.7. That one is kept, and with the quicker settings its highest saddle lay 0.16 eV lower in r²SCAN. In it the potential found 44 forms and tried 220 paths between them. Over all the searches, r²SCAN made 61 relaxations, screened the saddles that could matter by single points, and made 33 climbing-image elastic bands, from bent starts. No saddle's vibrations were calculated. The search lets the guest push out a host atom that stays near, but adds no other defect to the ideal crystal. This is diffusion through the perfect lattice, while in a real film grain boundaries are often much faster.", "definitions": "The migration barrier is the highest saddle of the lowest path found on which the guest can travel without end, over the defect's lowest form. The highest saddle over the guest's own element is the solution energy plus the barrier. The guest comes from body-centred cubic W. A relaxation volume is by how much the defect would swell the crystal at a fixed shape (which the bulk modulus also assumes), and directions are on the conventional cell's three axes.", "known_errors": "Interstitials' barriers in compounds haven't been checked against measurements. In tests, a final mesh 1.6 times as dense moved 9 barriers by 0.01 eV on average (0.4% of their size, and 0.03 eV at most), and 21 vacancies' formation energies by 0.03 eV on average (1.4% of their size, and 0.13 eV at most). Cells of twice the size moved 14 barriers by 0.09 eV on average (3.0% of their size, and 0.39 eV at most), and 12 vacancies' formation energies by 0.07 eV on average (2.3% of their size, and 0.29 eV at most). VASP in our DFT code's place moved 7 barriers by 0.01 eV on average (0.3% of their size, and 0.02 eV at most), and 4 vacancies' formation energies by 0.01 eV on average (0.3% of their size, and 0.02 eV at most). The search can miss a lower path or form. Of 53 routes that a test searched again, twice as hard and with other potentials, 4 ended with a saddle or a resting form over 0.1 eV lower, and 2 with one that much higher, by up to 23% of the barrier. ", "host": {"name": "ordered Ta₄N₃", "structure": "Nb₄N₃ type, which is rock salt with ordered vacancies on a quarter of the nitrogen sites", "space_group": "I4/mmm (139)", "r²SCAN lattice constants, Å": [4.381, 4.381, 8.578], "r²SCAN bulk modulus, GPa": 324, "supercell": "112 sites, at least 12.26 Å from their images", "formation energy, eV per atom": {"r²SCAN": -1.06, "PBEsol": -1.1, "RPBE": -0.75, "optB86b-vdW": -1.09}, "r²SCAN mean Bader charges, e": {"Ta": 1.41, "N": -1.89}}, "values": {"migration barrier, eV": {"r²SCAN": 2.45, "PBEsol": 2.58, "RPBE": 2.24, "optB86b-vdW": 2.49, "HSE06": 2.58}, "solution energy, eV": {"r²SCAN": 9.23, "PBEsol": 8.99, "RPBE": 8.73, "optB86b-vdW": 8.8}, "highest saddle over the guest's own element, eV": {"r²SCAN": 11.68, "PBEsol": 11.57, "RPBE": 10.97, "optB86b-vdW": 11.3}, "directions": "That barrier is for travel within the (0 0 1) plane or any equivalent.", "migration barrier in all three dimensions (an upper bound), eV": {"r²SCAN": 2.7, "PBEsol": 3.06, "RPBE": 2.46, "optB86b-vdW": 2.85}, "agreement": "r²SCAN, PBEsol, RPBE and optB86b-vdW put the migration barrier from 2.24 to 2.58 eV, a spread of 14% of r²SCAN's value."}, "rates": {"about": "Each is log₁₀ of a rate in s⁻¹, as ν exp(−E/kT) with that functional's energy. ν is 13 THz, the frequency in a sine-shaped well of the limiting hop's r²SCAN height, length and mass. That leaves out the entropy and the number of equivalent hops, which can add two or more decades, and an error of 0.1 eV is 0.75 decades at 400 °C.", "one interstitial's passages over the highest saddle": {"100 °C": {"r²SCAN": -20.0, "PBEsol": -21.7, "RPBE": -17.2, "optB86b-vdW": -20.6}, "400 °C": {"r²SCAN": -5.2, "PBEsol": -6.2, "RPBE": -3.7, "optB86b-vdW": -5.5}, "800 °C": {"r²SCAN": 1.6, "PBEsol": 1.0, "RPBE": 2.6, "optB86b-vdW": 1.4}}}, "the lowest form, in r²SCAN": {"form": "The guest lies off the sites, 1.68 Å from the nearest. Empty or shared site: Ta (1.7 Å from the guest). An atom of Ta (2.4 Å from the guest) lies off the sites, 2.06 Å from an atom of N.", "guest's nearest atoms' distances, Å": {"N": [2.28, 2.28, 2.33], "Ta": [2.38, 2.38, 2.39, 2.63, 2.75, 2.75]}, "guest's Bader charge, e": -0.2, "guest's Bader volume, Å³": 14.9, "guest's moment, μB": 0.0, "relaxation volume, Å³": 20.2, "atoms around the guest (x y z from it, Å)": "N 0.52 1.58 1.56; N -1.58 -0.52 1.56; N -1.61 1.61 -0.48; Ta 0.71 2.17 -0.67; Ta -2.17 -0.71 -0.67; Ta 0.85 -0.86 2.06; Ta 0.47 -0.47 -2.54; Ta 2.67 -0.47 -0.46; Ta 0.47 -2.67 -0.46; Ta -1.65 1.65 1.84; N 0.56 1.78 -2.72; N -1.78 -0.56 -2.72; N 2.77 1.74 -0.49; N -1.74 -2.77 -0.49; N 2.86 -0.53 1.69; N 0.53 -2.86 1.69"}, "the highest saddle, in r²SCAN": {"on a hop in which": "an atom of N moves 1.8 Å", "guest's nearest atoms' distances, Å": {"N": [2.2, 2.22, 2.55], "Ta": [2.36, 2.42, 2.43, 2.79, 2.86, 2.86]}, "guest's Bader charge, e": -0.05, "guest's Bader volume, Å³": 15.2, "guest's moment, μB": 0.0, "relaxation volume, Å³": 25.8, "atoms around the guest (x y z from it, Å)": "N 0.41 1.77 -1.25; N -1.76 -0.46 -1.26; Ta 1.39 -0.83 -1.72; Ta -2.11 -0.64 0.99; Ta 0.55 2.12 1.06; N -1.72 1.68 0.85; Ta 0.44 -2.66 0.74; Ta 0.43 -0.49 2.78; Ta -1.73 1.69 -1.53; Ta 2.69 -0.52 0.86; N 0.53 -2.80 -1.40; N 2.67 1.78 1.06; N -1.79 -2.74 0.86; Ta 2.61 1.90 -1.07; Ta -1.69 -2.63 -1.45"}, "path": {"about": "Energies here are r²SCAN's with the quicker settings, over form A, which is the lowest with the final ones. These hops can be repeated without end, and each round advances the guest by 4.38 Å along [0 1 0] on average.", "forms": {"A": {"energy, eV": 0.0, "form": "The guest lies off the sites, 1.68 Å from the nearest. Empty or shared site: Ta (1.7 Å from the guest). An atom of Ta (2.4 Å from the guest) lies off the sites, 2.06 Å from an atom of N."}, "B": {"energy, eV": 2.2, "form": "The guest lies off the sites, 1.3 Å from the nearest. Empty or shared sites: Ta (1.3 Å from the guest), N (3.0 Å from the guest). An atom of Ta (2.4 Å from the guest) lies off the sites, 2.12 Å from an atom of N. An atom of N (3.8 Å from the guest) lies off the sites, 1.92 Å from an atom of Ta."}, "C": {"energy, eV": 0.82, "form": "The guest lies off the sites, 1.56 Å from the nearest. Empty or shared sites: Ta (1.6 Å from the guest), N (3.2 Å from the guest). An atom of Ta (2.4 Å from the guest) lies off the sites, 2.13 Å from an atom of N. An atom of N (5.0 Å from the guest) lies off the sites, 2.12 Å from an atom of Ta."}, "D": {"energy, eV": 0.77, "form": "The guest lies off the sites, 1.55 Å from the nearest. Empty or shared sites: Ta (1.6 Å from the guest), N (3.1 Å from the guest). An atom of Ta (2.4 Å from the guest) lies off the sites, 2.0 Å from an atom of N. An atom of N (4.8 Å from the guest) lies off the sites, 2.14 Å from an atom of Ta."}, "E": {"energy, eV": 0.35, "form": "The guest lies off the sites, 1.71 Å from the nearest. Empty or shared site: N (2.4 Å from the guest). An atom of N (4.5 Å from the guest) lies off the sites, 2.14 Å from an atom of Ta."}, "F": {"energy, eV": 0.72, "form": "The guest lies off the sites, 1.5 Å from the nearest. Empty or shared sites: Ta (1.5 Å from the guest), N (1.6 Å from the guest), Ta (1.6 Å from the guest). An atom of Ta (2.3 Å from the guest) lies off the sites, 2.06 Å from an atom of N. An atom of Ta (2.3 Å from the guest) lies off the sites, 2.06 Å from an atom of N. An atom of N (3.8 Å from the guest) lies off the sites, 2.08 Å from an atom of Ta."}}, "hops": [{"from": "A", "to": "B", "in which": "an atom of N moves 1.39 Å", "top, eV": 2.3}, {"from": "B", "to": "C", "in which": "an atom of N moves 1.8 Å", "top, eV": 2.5}, {"from": "C", "to": "D", "in which": "an atom of Ta moves 0.56 Å", "top, eV": 0.85}, {"from": "D", "to": "E", "in which": "the guest moves 0.95 Å", "top, eV": 1.14}, {"from": "E", "to": "F", "in which": "the guest moves 0.86 Å", "top, eV": 0.72}, {"from": "F", "to": "F", "in which": "the guest moves 2.18 Å and an atom of Ta moves 1.13 Å", "top, eV": 1.66}, {"from": "F", "to": "E", "in which": "the guest moves 0.86 Å", "top, eV": 0.72}, {"from": "E", "to": "D", "in which": "the guest moves 0.95 Å", "top, eV": 1.14}, {"from": "D", "to": "C", "in which": "an atom of Ta moves 0.56 Å", "top, eV": 0.85}, {"from": "C", "to": "B", "in which": "an atom of N moves 1.8 Å", "top, eV": 2.5}, {"from": "B", "to": "A", "in which": "an atom of N moves 1.39 Å", "top, eV": 2.3}, {"from": "A", "to": "A", "in which": "the guest moves 1.05 Å", "top, eV": 1.08}]}, "notes_on_the_results": {"doubts": ["In r²SCAN this ideal crystal would gain by forming vacancies at any chemical potentials, so a real one probably differs from it, and nothing is given for an equilibrium."]}, "run_times": ["r²SCAN relaxation of the perfect supercell, in our DFT code (112 atoms): 73 s on 16 vCPUs (AMD EPYC).", "r²SCAN single points at the full cutoff, on the fine mesh with a search for lower electronic states, and on the coarse mesh, in our DFT code, 6 runs (112 to 113 atoms): 1,028 to 5,053 s each on 16 vCPUs (AMD EPYC, Intel Xeon).", "single points in PBEsol, RPBE, optB86b-vdW, in our DFT code, 2 runs (112 to 113 atoms): 108 to 2,041 s each on 8 vCPUs (AMD EPYC, Intel Xeon).", "relaxations of a reference crystal or molecule in each functional, in our DFT code, 8 runs (1 to 7 atoms): 5 to 128 s each on 8 vCPUs (AMD EPYC).", "a search for forms and paths with the learned potential PET-MAD-S 1.6, which only proposes structures, 2 runs (113 atoms): 3,141 to 4,225 s each on 8 vCPUs (AMD EPYC, Intel Xeon).", "a stretch of the search for the lowest path, which is many r²SCAN relaxations and elastic bands, in our DFT code, 9 runs (113 atoms): 2,202 to 3,932 s each on 16 vCPUs (AMD EPYC, AMD EPYC 9755, Intel Xeon).", "single points in HSE06, in our DFT code (113 atoms): 2,500 s on 32 vCPUs (AMD EPYC 9755)."]}